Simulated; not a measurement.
{"reaction": "SiH2I2 + Si2Cl6 → SiH2ISiCl3 + SiCl3I", "what": "Silylation in the gas: I on Si changes places with SiCl3 on the Si of Si2Cl6.", "about": "One reaction of two uncharged molecules in the gas. The first is a precursor for atomic layer or chemical vapour deposition, a fragment of one or the product of its earlier exchanges, and the other a co-reactant, etchant, by-product or radical that it may meet. Such reactions run where doses overlap, and are only analogues of those on a surface. The reaction was listed by rule, so the same pair may react faster in another way, and its molecules may never have been made. Each is taken as a monomer, though some, such as BH3 and many of Al's, dimerise. Formulas show which atoms are joined, and no multiple bonds.", "method": {"program": "PySCF 2.15.1, in Gaussian basis sets with density fitting. Elements beyond Kr have scalar-relativistic core potentials, and lighter ones no relativity.", "search": "The learned potential OrbMol-v2 searched each molecule's shapes, conformers and spins. It sought the path from random guesses with the bonds half made, and by drawing the free molecules together, and followed each saddle down on both sides. Isomers of one complex are taken to interconvert freely.", "structures": "The lowest few forms of each molecule and the lowest path's saddles were relaxed in ωB97X-D3(BJ), in def2-TZVP with def2-SVP on C and H. So were that path's intermediates, and the reactants' complex and the deepest one where the potential binds them by over 34 kJ/mol, in one whole spin. That functional also gave the harmonic vibrations (by finite differences), the dipoles, the Mayer bond orders and the Hirshfeld charges, whose free atoms are spherical, spin-restricted Hartree–Fock ones.", "energies": "Single points on those structures in def2-TZVPD, with no counterpoise correction. ωB97M-V is the main method, and each molecule has the spin that is lowest in it. Open shells are unrestricted, and so is a singlet saddle, pair's complex or molecule with a partly filled d shell, where ωB97X-D3(BJ) finds that lower. Those states were tested for stability only in that functional, from which the others start. The d⁰ molecules of Cr, Ru and Os were tested too, unless a doubt says otherwise, but are taken as open shells only where all four functionals prefer that by 8 kJ/mol or more, since exact exchange favours it. Other singlet molecules are restricted and untested. r²SCAN has no exact exchange, and usually puts barriers too low. Spin–orbit coupling is left out, but for the levels of free O, OH and halogen atoms, which are from separate first-order PBE0 runs in our DFT code.", "CCSD(T)": "On restricted Hartree–Fock orbitals with a frozen core, in def2-TZVPP, plus MP2's change on going to def2-QZVPP. It isn't extrapolated to a complete basis. Transition metals' outer s and p shells, and the d shells of Ga to Br and In to I, are correlated in these valence bases with no counterpoise correction, which overbinds their saddles and complexes (by up to 26 kJ/mol, or 39%, in a few tests in MP2).", "thermal_terms": "Ideal gases at 1 bar, of rigid rotors with unscaled harmonic vibrations, each in one conformer. The entropy of modes under about 100 cm⁻¹ is damped by Grimme's formula. All the methods share these terms.", "rates": "Transition-state theory from the free reactants over each saddle, with Eckart's tunnelling. That is in series with their meeting, as hard spheres 5 Å across, and with the products' parting, by detailed balance with such a meeting (or for a single product, with its falling apart at kT/h). They're forward rates, in the limit of high pressure, with any complex in a steady state. An error of 10 kJ/mol changes one eightfold at 300 °C. The shared entropies' error can be tenfold too, and isn't in the spread."}, "known_errors": ["Against measurements on small molecules, ωB97M-V missed three of our five marks. Its reaction enthalpies are off by 7 kJ/mol on average (8%) in 27 cases with no transition metal, which passed, and by 20 (24%) in 14 with one, which missed. Its 16 rates of abstraction are off threefold on average, which passed. Its 12 other rates are off twentyfold, and their changes between like cases by 106%, which missed. The worst are its only two of transition metals: Ti(NMe2)4 with NH3 is ten million times too slow, for no known reason, and Fe(CO)4 with H2, which changes spin, 20,000 times too fast. Its 20 activation energies are off by 7 kJ/mol (42%), which missed. In that order CCSD(T), which lacks that Ti case, is off by 6%, 16%, elevenfold, eightfold and 21%. Four more cases have no calculated rate. Nearly all the rates are of silanes and germanes, and none is of Mo, W, Ru, Rh or Ir, nor of an exchange between centres, a silylation, an addition to an oxo or a transfer of O.", "In 47 random cases with a rate, most of them small, a separate search from other random starts gave one over ten times higher in 1 (2%), by 300,000 times, and over ten times lower in 2.", "DFT refines only the potential's lowest saddle for a stage, unless that fails. "], "molecules": {"SiH2I2": {"spin": "singlet", "reacting_bonds": ["Si–I 2.41 Å, order 1.18"], "charges_e": ["Si +0.24"], "dipole_D": 0.84, "symmetry_number": 2}, "Si2Cl6": {"spin": "singlet", "reacting_bonds": ["Si–Si 2.31 Å, order 0.90"], "charges_e": ["Si +0.24"], "dipole_D": 0.0, "symmetry_number": 6}, "SiH2ISiCl3": {"spin": "singlet", "reacting_bonds": ["Si–Si 2.31 Å, order 0.92"], "charges_e": ["Si +0.19"], "dipole_D": 1.24, "symmetry_number": 1}, "SiCl3I": {"spin": "singlet", "reacting_bonds": ["Si–I 2.39 Å, order 1.24"], "charges_e": ["Si +0.29"], "dipole_D": 0.48, "symmetry_number": 3}}, "reaction_enthalpy_at_298_K_kJ_mol": {"ωB97M-V": 2.1, "PW6B95-D3(BJ)": 2.5, "PBE0-D3(BJ)": 3.2, "r²SCAN-D4": 3.9, "CCSD(T)": 1.7, "range": "2.2 kJ/mol, of values near zero", "signs": "too near zero to tell"}, "of_which_zero_point_kJ_mol": -0.8, "reaction_entropy_at_298_K_J_mol_K": 13.6, "ωB97M-V_reaction_free_energy_at_1_bar_kJ_mol": {"100 °C": -3.2, "200 °C": -5.0, "300 °C": -6.9, "400 °C": -8.8}, "paths": [{"whole_spin": "singlet", "tries": 192, "path": "The lowest found. A lower one may exist.", "stages": [{"saddle_between": "the reactants' complex and the products' complex, by descents in DFT", "imaginary_mode_cm-1": "179i", "enthalpy_over_the_free_reactants_at_298_K_kJ_mol": {"ωB97M-V": 283.2, "PW6B95-D3(BJ)": 265.8, "PBE0-D3(BJ)": 274.0, "r²SCAN-D4": 289.4, "range": "23.6 kJ/mol, 8% of their mean size", "signs": "agree"}, "of_which_zero_point_kJ_mol": -0.6, "entropy_at_298_K_J_mol_K": -180.9, "parting": ["Si–I 2.55 Å, order 0.79", "Si–Si 3.26 Å, order 0.24"], "forming": ["Si–Si 3.12 Å, order 0.28", "Si–I 2.49 Å, order 0.91"], "charge_on_the_first_reactants_atoms_e": 0.37, "structure_Å": "I 0.00 0.00 0.00; Si 0.99 -0.64 -2.07; H 0.65 -0.14 -3.40; H 2.44 -0.39 -1.84; I 1.40 -3.15 -2.06; Cl 0.82 -5.49 -4.41; Si -0.21 -3.82 -3.83; Cl -1.93 -4.55 -3.11; Cl -0.10 -2.58 -5.40; Si -1.97 -1.26 -2.82; Cl -3.27 -1.71 -4.41; Cl -3.17 -1.71 -1.15; Cl -2.04 0.85 -2.92"}]}], "rates": {"°C": [100, 200, 300, 400], "log10_rate_constant_cm3_per_molecule_and_s": {"ωB97M-V": [-55.6, -47.1, -41.6, -37.7], "PW6B95-D3(BJ)": [-53.2, -45.2, -40.0, -36.3], "PBE0-D3(BJ)": [-54.3, -46.1, -40.7, -36.9], "r²SCAN-D4": [-56.5, -47.8, -42.1, -38.1], "range": [3.3, 2.6, 2.1, 1.8]}, "ωB97M-V_log10_chance_per_collision": [-45.9, -37.5, -31.9, -28.1], "ωB97M-V_limited_at_300_°C_by": "a saddle", "ωB97M-V_tunnelling_factor_at_the_highest_saddle": [1.0, 1.0, 1.0, 1.0]}, "doubts": ["Some of these results are doubtful; see the notes after them."], "notes_on_the_results": {"doubts": ["DFT didn't confirm the potential's lowest saddle for a stage of the singlet path, so the one given is from its next, which was up to 39 kJ/mol higher."]}, "run_times": ["search over shapes, conformers and spins, with the learned potential OrbMol-v2, 4 runs (5 to 8 atoms): 12 to 32 s each on 4 vCPUs (AMD EPYC).", "ωB97X-D3(BJ) relaxations and vibrations, and single points in four functionals, in PySCF (5 atoms): 118 s on 4 vCPUs (AMD EPYC).", "ωB97X-D3(BJ) relaxations and vibrations, and single points in four functionals, in PySCF, 3 runs (5 to 8 atoms): 157 to 576 s each on 8 vCPUs (AMD EPYC, Intel Xeon).", "search for a reaction's path, with the learned potential OrbMol-v2, 2 runs (13 atoms): 242 to 491 s each on 16 vCPUs (AMD EPYC).", "ωB97X-D3(BJ) saddle search and vibrations, and single points in four functionals, in PySCF (13 atoms): 33,398 s on 32 vCPUs (Intel Xeon).", "CCSD(T) in a triple-zeta basis, and MP2 in that and a quadruple-zeta one, in PySCF, 2 runs (5 atoms): 122 to 537 s each on 8 vCPUs (AMD EPYC).", "CCSD(T) in a triple-zeta basis, and MP2 in that and a quadruple-zeta one, in PySCF, 2 runs (8 atoms): 1,175 to 1,452 s each on 16 vCPUs (AMD EPYC, Intel Xeon)."]}